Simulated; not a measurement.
{"series": "Reactions of TaBr5 in the gas: insertion at Ta–Br", "what_changes": "the other molecule", "about": "These values are gathered from the members' own records, and the series may have further members that aren't given here. A pair of members is compared in the methods that have both. The methods disagree on it if two put it in opposite orders, each by more than any stated margin, and it's otherwise too close to tell if one is within that margin. Signs are counted likewise. A percentage is null where the mean size is within the margin. Agreement between methods doesn't show that they're right.", "quantities": [{"quantity": "the reaction's enthalpy at 298 K, in kJ/mol", "methods_and_checks": ["Single points in def2-TZVPD in PySCF, on ωB97X-D3(BJ) structures (or in a few cases ωB97X-V's) that the learned potential OrbMol-v2 proposed, with harmonic thermal terms. Each is one reaction of free molecules in the gas, which was listed by rule, and the pair may react faster in another way. Against measurements on small molecules, ωB97M-V missed three of our five marks. Its reaction enthalpies are off by 7 kJ/mol on average (8%) in 27 cases with no transition metal, which passed, and by 20 (24%) in 14 with one, which missed. Its 16 rates of abstraction are off threefold on average, which passed. Its 12 other rates are off twentyfold, and their changes between like cases by 106%, which missed. The worst are its only two of transition metals: Ti(NMe2)4 with NH3 is ten million times too slow, for no known reason, and Fe(CO)4 with H2, which changes spin, 20,000 times too fast. Its 20 activation energies are off by 7 kJ/mol (42%), which missed. In that order CCSD(T), which lacks that Ti case, is off by 6%, 16%, elevenfold, eightfold and 21%. Four more cases have no calculated rate. Nearly all the rates are of silanes and germanes, and none is of Mo, W, Ru, Rh or Ir, nor of an exchange between centres, a silylation, an addition to an oxo or a transfer of O."], "members": [{"member": "TaBr5 + GeH2 → Ta(GeH2Br)Br4", "note": "Its own record has doubts.", "ωB97M-V": -161.3, "PW6B95-D3(BJ)": -167.6, "PBE0-D3(BJ)": -174.3, "r²SCAN-D4": -166.9}, {"member": "TaBr5 + SiCl2 → Ta(SiBrCl2)Br4", "note": "Its own record has doubts.", "ωB97M-V": -116.6, "PW6B95-D3(BJ)": -128.0, "PBE0-D3(BJ)": -135.2, "r²SCAN-D4": -123.7}, {"member": "TaBr5 + SiF2 → Ta(SiBrF2)Br4", "note": "Its own record has doubts.", "ωB97M-V": -104.9, "PW6B95-D3(BJ)": -116.5, "PBE0-D3(BJ)": -124.9, "r²SCAN-D4": -122.7}, {"member": "TaBr5 + SiH2 → Ta(SiH2Br)Br4", "note": "Its own record has doubts.", "ωB97M-V": -212.3, "PW6B95-D3(BJ)": -223.8, "PBE0-D3(BJ)": -229.4, "r²SCAN-D4": -221.0}, {"member": "TaBr5 + SiHCl → Ta(SiHBrCl)Br4", "note": "Its own record has doubts.", "ωB97M-V": -175.2, "PW6B95-D3(BJ)": -186.2, "PBE0-D3(BJ)": -193.1, "r²SCAN-D4": -183.7}], "agreement": {"margin": 4.0, "all methods": {"on_each_member's_sign": {"agree": 5, "disagree": 0}, "on_each_pair's_order": {"agree": 9, "disagree": 0, "too_close_to_tell": 1}}, "PW6B95-D3(BJ) against ωB97M-V": {"on_each_member's_sign": {"agree": 5, "disagree": 0}, "on_each_pair's_order": {"agree": 10, "disagree": 0}, "mean_difference": -10.4, "mean_absolute_difference_as_percent_of_the_mean_size": 6.7, "mean_absolute_difference_in_changes_between_members_as_percent_of_their_mean_size": 4.1}, "PBE0-D3(BJ) against ωB97M-V": {"on_each_member's_sign": {"agree": 5, "disagree": 0}, "on_each_pair's_order": {"agree": 10, "disagree": 0}, "mean_difference": -17.3, "mean_absolute_difference_as_percent_of_the_mean_size": 11.2, "mean_absolute_difference_in_changes_between_members_as_percent_of_their_mean_size": 5.7}, "r²SCAN-D4 against ωB97M-V": {"on_each_member's_sign": {"agree": 5, "disagree": 0}, "on_each_pair's_order": {"agree": 9, "disagree": 0, "too_close_to_tell": 1}, "mean_difference": -9.54, "mean_absolute_difference_as_percent_of_the_mean_size": 6.2, "mean_absolute_difference_in_changes_between_members_as_percent_of_their_mean_size": 9.5}}}]}